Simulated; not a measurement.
{"series": "Reactions with CH3CH(CH3)OH in the gas: protolysis, by its H–CH3CH(CH3)O, at a precursor's CH2CHCH2", "what_changes": "the precursor, which may be a fragment of one or the product of its earlier exchanges, and may never have been made", "about": "These values are gathered from the members' own records, and the series may have further members that aren't given here. A pair of members is compared in the methods that have both. The methods disagree on it if two put it in opposite orders, each by more than any stated margin, and it's otherwise too close to tell if one is within that margin. Signs are counted likewise. A percentage is null where the mean size is within the margin. Agreement between methods doesn't show that they're right.", "quantities": [{"quantity": "the reaction's enthalpy at 298 K, in kJ/mol", "methods_and_checks": ["Single points in def2-TZVPD in PySCF, on ωB97X-D3(BJ) structures (or in a few cases ωB97X-V's) that the learned potential OrbMol-v2 proposed, with harmonic thermal terms. Each is one reaction of free molecules in the gas, which was listed by rule, and the pair may react faster in another way. Against measurements on small molecules, ωB97M-V missed three of our five marks. Its reaction enthalpies are off by 7 kJ/mol on average (8%) in 27 cases with no transition metal, which passed, and by 20 (24%) in 14 with one, which missed. Its 16 rates of abstraction are off threefold on average, which passed. Its 12 other rates are off twentyfold, and their changes between like cases by 106%, which missed. The worst are its only two of transition metals: Ti(NMe2)4 with NH3 is ten million times too slow, for no known reason, and Fe(CO)4 with H2, which changes spin, 20,000 times too fast. Its 20 activation energies are off by 7 kJ/mol (42%), which missed. In that order CCSD(T), which lacks that Ti case, is off by 6%, 16%, elevenfold, eightfold and 21%. Four more cases have no calculated rate. Nearly all the rates are of silanes and germanes, and none is of Mo, W, Ru, Rh or Ir, nor of an exchange between centres, a silylation, an addition to an oxo or a transfer of O."], "members": [{"member": "Co(CH2CHCH2)(CO)3 + CH3CH(CH3)OH → Co(CH3CH(CH3)O)(CO)3 + CH3CHCH2 (Co(CH3CH(CH3)O)(CO)3 as a triplet)", "note": "Its own record has doubts.", "ωB97M-V": 19.1, "PW6B95-D3(BJ)": 21.1, "PBE0-D3(BJ)": 33.0, "r²SCAN-D4": 68.8}, {"member": "Mo(CH2CHCH2)Cp(CO)2 + CH3CH(CH3)OH → Mo(CH3CH(CH3)O)Cp(CO)2 + CH3CHCH2 (Cp is cyclopentadienyl, C5H5)", "ωB97M-V": 45.2, "PW6B95-D3(BJ)": 47.4, "PBE0-D3(BJ)": 55.3, "r²SCAN-D4": 33.9}, {"member": "Ni(CH2CHCH2)Cp + CH3CH(CH3)OH → Ni(CH3CH(CH3)O)Cp + CH3CHCH2 (Cp is cyclopentadienyl, C5H5) (Ni(CH3CH(CH3)O)Cp as a triplet)", "note": "Its own record has doubts.", "ωB97M-V": 7.8, "PW6B95-D3(BJ)": 6.2, "PBE0-D3(BJ)": 9.6, "r²SCAN-D4": 40.3}, {"member": "Rh(CH2CHCH2)3 + CH3CH(CH3)OH → Rh(CH3CH(CH3)O)(CH2CHCH2)2 + CH3CHCH2", "ωB97M-V": 59.6, "PW6B95-D3(BJ)": 54.5, "PBE0-D3(BJ)": 64.0, "r²SCAN-D4": 51.3}], "agreement": {"margin": 4.0, "all methods": {"on_each_member's_sign": {"agree": 4, "disagree": 0}, "on_each_pair's_order": {"agree": 3, "disagree": 3}}, "PW6B95-D3(BJ) against ωB97M-V": {"on_each_member's_sign": {"agree": 4, "disagree": 0}, "on_each_pair's_order": {"agree": 6, "disagree": 0}, "mean_difference": -0.625, "mean_absolute_difference_as_percent_of_the_mean_size": 8.3, "mean_absolute_difference_in_changes_between_members_as_percent_of_their_mean_size": 14.0}, "PBE0-D3(BJ) against ωB97M-V": {"on_each_member's_sign": {"agree": 4, "disagree": 0}, "on_each_pair's_order": {"agree": 6, "disagree": 0}, "mean_difference": 7.55, "mean_absolute_difference_as_percent_of_the_mean_size": 22.9, "mean_absolute_difference_in_changes_between_members_as_percent_of_their_mean_size": 23.1}, "r²SCAN-D4 against ωB97M-V": {"on_each_member's_sign": {"agree": 4, "disagree": 0}, "on_each_pair's_order": {"agree": 3, "disagree": 3}, "mean_difference": 15.6, "mean_absolute_difference_as_percent_of_the_mean_size": 77.3, "mean_absolute_difference_in_changes_between_members_as_percent_of_their_mean_size": 123.3}}}, {"quantity": "the enthalpy of the fastest path's highest saddle over the free reactants at 298 K, in kJ/mol", "methods_and_checks": ["Single points in def2-TZVPD in PySCF, on ωB97X-D3(BJ) structures (or in a few cases ωB97X-V's) that the learned potential OrbMol-v2 proposed, with harmonic thermal terms. Each is one reaction of free molecules in the gas, which was listed by rule, and the pair may react faster in another way. Against measurements on small molecules, ωB97M-V missed three of our five marks. Its reaction enthalpies are off by 7 kJ/mol on average (8%) in 27 cases with no transition metal, which passed, and by 20 (24%) in 14 with one, which missed. Its 16 rates of abstraction are off threefold on average, which passed. Its 12 other rates are off twentyfold, and their changes between like cases by 106%, which missed. The worst are its only two of transition metals: Ti(NMe2)4 with NH3 is ten million times too slow, for no known reason, and Fe(CO)4 with H2, which changes spin, 20,000 times too fast. Its 20 activation energies are off by 7 kJ/mol (42%), which missed. In that order CCSD(T), which lacks that Ti case, is off by 6%, 16%, elevenfold, eightfold and 21%. Four more cases have no calculated rate. Nearly all the rates are of silanes and germanes, and none is of Mo, W, Ru, Rh or Ir, nor of an exchange between centres, a silylation, an addition to an oxo or a transfer of O."], "members": [{"member": "Co(CH2CHCH2)(CO)3 + CH3CH(CH3)OH → Co(CH3CH(CH3)O)(CO)3 + CH3CHCH2 (Co(CH3CH(CH3)O)(CO)3 as a triplet)", "note": "Its own record has doubts.", "ωB97M-V": 97.2, "PW6B95-D3(BJ)": 99.8, "PBE0-D3(BJ)": 98.7, "r²SCAN-D4": 138.6}, {"member": "Mo(CH2CHCH2)Cp(CO)2 + CH3CH(CH3)OH → Mo(CH3CH(CH3)O)Cp(CO)2 + CH3CHCH2 (Cp is cyclopentadienyl, C5H5)", "ωB97M-V": 91.2, "PW6B95-D3(BJ)": 92.5, "PBE0-D3(BJ)": 84.2, "r²SCAN-D4": 62.7}, {"member": "Ni(CH2CHCH2)Cp + CH3CH(CH3)OH → Ni(CH3CH(CH3)O)Cp + CH3CHCH2 (Cp is cyclopentadienyl, C5H5) (Ni(CH3CH(CH3)O)Cp as a triplet)", "note": "Its own record has doubts.", "ωB97M-V": 57.7, "PW6B95-D3(BJ)": 60.5, "PBE0-D3(BJ)": 46.1, "r²SCAN-D4": 72.0}, {"member": "Rh(CH2CHCH2)3 + CH3CH(CH3)OH → Rh(CH3CH(CH3)O)(CH2CHCH2)2 + CH3CHCH2", "ωB97M-V": 53.7, "PW6B95-D3(BJ)": 53.1, "PBE0-D3(BJ)": 47.8, "r²SCAN-D4": 30.8}], "agreement": {"margin": 4.0, "all methods": {"on_each_member's_sign": {"agree": 4, "disagree": 0}, "on_each_pair's_order": {"agree": 4, "disagree": 1, "too_close_to_tell": 1}}, "PW6B95-D3(BJ) against ωB97M-V": {"on_each_member's_sign": {"agree": 4, "disagree": 0}, "on_each_pair's_order": {"agree": 5, "disagree": 0, "too_close_to_tell": 1}, "mean_difference": 1.52, "mean_absolute_difference_as_percent_of_the_mean_size": 2.4, "mean_absolute_difference_in_changes_between_members_as_percent_of_their_mean_size": 7.0}, "PBE0-D3(BJ) against ωB97M-V": {"on_each_member's_sign": {"agree": 4, "disagree": 0}, "on_each_pair's_order": {"agree": 5, "disagree": 0, "too_close_to_tell": 1}, "mean_difference": -5.75, "mean_absolute_difference_as_percent_of_the_mean_size": 8.7, "mean_absolute_difference_in_changes_between_members_as_percent_of_their_mean_size": 24.6}, "r²SCAN-D4 against ωB97M-V": {"on_each_member's_sign": {"agree": 4, "disagree": 0}, "on_each_pair's_order": {"agree": 4, "disagree": 1, "too_close_to_tell": 1}, "mean_difference": 1.07, "mean_absolute_difference_as_percent_of_the_mean_size": 35.7, "mean_absolute_difference_in_changes_between_members_as_percent_of_their_mean_size": 150.5}}}]}